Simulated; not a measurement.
{"material": "R-3c LaCuO₃(01-12) on P4₂/nmc HfO₂(001)", "family": "metals on semiconductors and insulators", "design": {"substrate": "HfO2 P4_2/nmc", "film": "LaCuO3", "fit": 1}, "method": "One abrupt interface between two stoichiometric slabs in vacuum, at 0 K, with the film strained to the substrate. Each crystal was relaxed beforehand in r²SCAN+rVV10 in VASP. The learned potential PET-MAD ranked its faces and endings, and with D3 chose the arrangement, and but for a ferromagnet set the film's thinning and inner displacements and each slab's far face, which DFT holds as they are. r²SCAN+rVV10 in our DFT code (PAW, 480 eV, dipole correction) relaxed up to 6 Å on each side of the interface, and the same atoms of each slab alone, for up to three pairs of endings. The values are those of the pair with the highest work of separation less what its two cuts cost in the potential. Band edges are those of the unstrained bulk crystals in HSE06, plus any spin–orbit shift from r²SCAN in VASP, lined up by the atoms' potentials in each slab's middle, and followed to the interface along any field there.", "check_against_measurements": {"summary": "The barriers were compared with published measurements on 249 pairs, whatever face was measured and with a pair's two barriers related by its measured gap, and were 0.45 eV off for electrons and 0.53 for holes (root mean square), with the largest misses on wide gaps. Their differences between two substrates under one metal beat predicting none, though for electrons only narrowly without the gaps of over 5 eV, but those between two metals on one substrate didn't: they were 0.44 eV off against 0.38, though 70% of those measured at 0.2 eV or more had the right sign. The works were compared with those of 62 pairs, mostly from liquid drops on ceramics or glass and then raised by 28% (the median by which the solid metals' calculated surface energies exceed their liquids' measured surface tensions), and were 0.76 J/m² too high on average, most of all on nitrides, SiC and diamond, and their differences were worse than predicting none (1.04 against 0.54 J/m²). The dipole is unchecked. Where two metals' barriers were calculated to differ by 0.65 eV or more, the measured difference was typically a third of that, so a ranking of metals is the calculation's, and may not hold in real contacts. The 25 electron barriers that were calculated at 0.6 eV or less, with 1.5 eV or more for holes, were 0.5 eV too low on average. About a fifth of the library was added after this comparison: most of its magnets, ordered alloys and semimetals, every crystal of over 24 atoms, and those with Pr, Nd or a noble gas. Eleven electron barriers with those metals, seven of them Cr's, were then 0.77 eV off, or 0.43 without Cr on BN, which was 2.2 eV too low. Three more were stopped unfinished.", "properties": {"electron barrier": {"bar": "missed, with an error in a change of substrate of 0.63 eV, against a bar of 0.40 and 1.31 for predicting no change", "least_change_taken_as_resolved": "0.65 eV"}, "hole barrier": {"bar": "missed, with an error in a change of substrate of 0.80 eV, against a bar of 0.40 and 1.71 for predicting no change", "least_change_taken_as_resolved": "0.8 eV"}}, "failed": {"a barrier's change between two metals on one substrate": "an error of 0.44 eV, against a bar of 0.40 and 0.38 for predicting no change", "work of separation": "an error in a change of 1.04 J/m², against a bar of 0.45 and 0.54 for predicting no change"}}, "warnings": ["Nothing tests whether the two crystals would react, or whether this interface could be grown. Other faces, endings or oxygen contents can give very different values."], "caution": "Some of these results are doubtful; see the notes after them.", "substrate": {"formula": "HfO2", "space_group": "P4_2/nmc", "lattice_lengths_A": [3.564, 3.564, 5.152], "face": "(001)", "cells_in_the_ending": 1, "outer_planes_before_relaxing": "O, Hf at 1.0 Å, O at 2.1 Å, O at 2.6 Å", "hse06_gap_eV": 6.3, "spin_orbit_coupling_included": true, "bare_ionisation_energy_eV": 9.07, "bare_electron_affinity_eV": 2.77}, "film": {"formula": "LaCuO3", "space_group": "R-3c", "lattice_lengths_A": [5.47, 5.47, 13.144], "face": "(01-12)", "cells_in_the_ending": 1, "outer_planes_before_relaxing": "La₂O₂, Cu₂O₂ at 1.8 Å, O₂ at 2.1 Å", "bare_work_function_eV": 3.03}, "fit": "2 cells of LaCuO₃(01-12) on 5 of HfO₂(001), with [20-2-1] along [120], in 63.5 Å² and 165 atoms; the film is strained by +4.3% and +3.0% in the plane and −2.7% along its normal", "values": {"electron_barrier_eV": 3.59, "hole_barrier_eV": 2.72, "work_of_separation_J_per_m2": 1.84, "shortest_distance_across_A": 1.96, "interface_dipole_eV": -3.33}, "standard_errors": {}, "definitions": {"electron_barrier_eV": "The substrate's conduction edge less the Fermi level.", "hole_barrier_eV": "The Fermi level less the substrate's valence edge.", "work_of_separation_J_per_m2": "The energy to part the interface into two relaxed slabs, with the film still strained.", "shortest_distance_across_A": "The shortest distance between an atom of the substrate and one of the film.", "interface_dipole_eV": "How far joining raises the film's levels against the substrate's, from where a common vacuum level puts them."}, "search": ["the learned potential PET-MAD, with D3's dispersion, relaxed 64 placings of 2 pairs of endings, and has a work of separation of 1.88 J/m² for this one", "HfO₂ ends, before relaxing and in one cell of its face, in O, Hf at 1.0 Å, O at 2.1 Å, O at 2.6 Å", "LaCuO₃ ends, before relaxing and in one cell of its face, in La₂O₂, Cu₂O₂ at 1.8 Å, O₂ at 2.1 Å"], "other_endings": ["in the same DFT with LaCuO₃ ending in Cu₂O₂, O₂ at 0.4 Å, La₂O₂ at 2.1 Å, which ranks 0.22 J/m² behind: electron barrier 4.52 eV, hole barrier 1.79 eV, dipole −0.74 eV and work of separation 1.62 J/m²"], "bonding": "shortest distance across 1.96 Å (O–Hf, the film's atom first); contacts within 1.17 times their covalent radii and 0.7 Å of both atoms' shortest: O–Hf 4.7 per nm² at 1.96–2.10 Å, La–O 11.0 per nm² at 2.35–3.10 Å", "structure": {"cell_A": [[3.564, 7.128, 0.0], [-7.128, 3.564, 0.0], [0.0, 0.0, 43.2]], "symbols": "O Hf O O Hf O O Hf O O Hf O O Hf O O Hf O O Hf O O Hf O O Hf O O Hf O O Hf O O Hf O O Hf O O Hf O O Hf O O Hf O O Hf O O Hf O O Hf O O Hf O O Hf O O Hf O O Hf O O Hf O O Hf O O Hf O O Hf O O Hf O O Hf O O Hf O O Hf O O Hf O O Hf O O Hf O O Hf O O O Cu Cu O O La La O O O O Cu Cu O O La La O O O O Cu Cu O O La La O O O O Cu Cu O O La La O O O O Cu Cu O O La La O O O O Cu Cu O O La La O O", "substrate_atoms": 105, "positions_from_the_learned_potential_A": [[-1.81, 3.57, 7.1], [-1.8, 5.35, 8.04], [-3.59, 5.36, 8.97], [-1.8, 3.57, 9.71], [-3.59, 3.56, 10.68], [-3.57, 5.35, 11.68], [-1.78, 3.56, 12.28], [-1.78, 5.35, 13.29], [-3.56, 5.35, 14.33], [-1.78, 3.56, 14.83], [-3.56, 3.56, 15.87], [-3.56, 5.35, 16.9], [-1.78, 3.56, 17.4], [-1.78, 5.35, 18.44], [-3.55, 5.33, 19.49], [-1.81, 3.56, 20.08], [-3.55, 3.61, 21.08], [-3.82, 5.39, 22.11], [-1.97, 3.77, 22.88], [-2.17, 5.65, 23.83], [-4.02, 5.23, 24.77], [-1.81, 7.14, 7.1], [-1.8, 8.92, 8.04], [-3.59, 8.92, 8.97], [-1.8, 7.14, 9.71], [-3.59, 7.13, 10.68], [-3.57, 8.91, 11.68], [-1.78, 7.13, 12.28], [-1.78, 8.91, 13.29], [-3.56, 8.91, 14.33], [-1.78, 7.13, 14.83], [-3.56, 7.13, 15.87], [-3.56, 8.91, 16.9], [-1.78, 7.13, 17.4], [-1.78, 8.91, 18.44], [-3.55, 8.94, 19.46], [-1.77, 7.13, 20.01], [-3.54, 7.14, 21.03], [-4.07, 8.84, 21.91], [-2.02, 7.28, 22.68], [-1.81, 8.88, 24.29], [-4.04, 8.77, 24.6], [-5.37, 3.57, 7.1], [-5.37, 5.35, 8.04], [-0.02, 1.79, 8.97], [-5.37, 3.57, 9.71], [3.54, 7.13, 10.68], [-0.0, 1.78, 11.68], [-5.34, 3.56, 12.28], [-5.35, 5.35, 13.29], [0.0, 1.78, 14.33], [-5.35, 3.56, 14.83], [0.0, 0.0, 15.87], [0.0, 1.78, 16.9], [-5.35, 3.56, 17.4], [-5.35, 5.35, 18.44], [-0.0, 1.81, 19.44], [-5.37, 3.58, 20.12], [3.51, 7.04, 21.07], [-0.19, 1.76, 21.98], [-5.7, 3.34, 22.87], [-5.58, 5.24, 23.51], [-0.11, 1.85, 24.68], [1.76, 3.57, 7.1], [1.76, 5.35, 8.04], [-0.02, 5.36, 8.97], [1.76, 3.57, 9.71], [-0.02, 3.56, 10.68], [-0.0, 5.35, 11.68], [-5.34, 7.13, 12.28], [1.78, 5.35, 13.29], [-0.0, 5.35, 14.33], [1.78, 3.56, 14.83], [0.0, 3.56, 15.87], [-0.0, 5.35, 16.9], [1.78, 3.56, 17.4], [1.78, 5.35, 18.44], [-0.0, 5.24, 19.41], [-5.32, 7.1, 20.0], [0.03, 3.61, 20.98], [-0.1, 5.42, 21.91], [1.4, 3.5, 22.69], [1.48, 5.33, 23.48], [-0.24, 5.41, 24.59], [1.76, 7.14, 7.1], [-1.8, 1.79, 8.04], [-0.02, 8.92, 8.97], [1.76, 7.14, 9.71], [-0.02, 7.13, 10.68], [-0.0, 8.91, 11.68], [1.78, 7.13, 12.28], [-1.78, 1.78, 13.29], [-3.56, 1.78, 14.33], [1.78, 7.13, 14.83], [0.0, 7.13, 15.87], [-3.56, 1.78, 16.9], [1.78, 7.13, 17.4], [-1.78, 1.78, 18.44], [-3.58, 1.81, 19.48], [1.73, 7.13, 20.01], [-0.01, 7.25, 21.07], [-3.54, 1.87, 22.09], [1.61, 7.17, 22.69], [-1.82, 1.88, 23.51], [-3.28, 1.76, 24.86], [-0.41, 2.16, 35.99], [-1.27, 4.84, 36.02], [0.49, 3.93, 36.1], [2.29, 7.5, 36.1], [1.39, 5.71, 35.85], [-4.85, 6.6, 35.84], [-5.75, 4.82, 34.42], [-2.17, 3.06, 34.42], [2.54, 7.53, 34.15], [0.25, 3.85, 34.15], [1.23, 5.77, 32.49], [-4.76, 6.74, 32.53], [2.28, 7.47, 32.35], [0.51, 3.91, 32.35], [-0.27, 2.06, 32.09], [-1.34, 4.67, 32.06], [-2.18, 2.93, 30.63], [-5.68, 4.76, 30.63], [0.87, 3.91, 30.45], [-3.39, 5.64, 30.51], [-0.47, 2.13, 28.74], [-1.32, 4.94, 28.58], [0.55, 3.88, 28.63], [2.26, 7.43, 28.67], [1.47, 5.64, 28.56], [-4.7, 6.48, 28.25], [-5.91, 4.81, 26.92], [-1.99, 2.84, 26.93], [2.36, 7.43, 26.82], [0.35, 3.85, 26.8], [-2.19, 7.5, 35.99], [-3.05, 10.19, 36.02], [-1.29, 9.28, 36.1], [-3.06, 5.72, 36.1], [-3.95, 3.93, 35.85], [0.5, 8.39, 35.84], [-0.41, 6.6, 34.42], [-3.95, 8.4, 34.42], [-2.8, 5.74, 34.15], [-1.53, 9.2, 34.15], [-4.12, 3.99, 32.49], [0.58, 8.53, 32.53], [-3.07, 5.69, 32.35], [-1.27, 9.26, 32.35], [-2.05, 7.41, 32.09], [-3.12, 10.02, 32.06], [-3.94, 8.26, 30.6], [-0.38, 6.54, 30.58], [-0.92, 9.32, 30.5], [1.87, 7.49, 30.47], [-2.2, 7.47, 28.51], [-2.89, 10.18, 28.77], [-1.25, 9.29, 28.58], [-3.03, 5.68, 28.54], [-3.8, 3.92, 28.11], [0.35, 8.4, 28.25], [-0.2, 6.47, 26.84], [-3.89, 8.48, 26.93], [-2.05, 7.1, 25.36], [-2.05, 9.85, 25.96]], "relaxed_positions_A": [[-1.81, 3.57, 7.1], [-1.8, 5.35, 8.04], [-3.59, 5.36, 8.97], [-1.8, 3.57, 9.71], [-3.59, 3.56, 10.68], [-3.57, 5.35, 11.68], [-1.78, 3.56, 12.28], [-1.78, 5.35, 13.29], [-3.56, 5.35, 14.33], [-1.78, 3.56, 14.83], [-3.56, 3.56, 15.87], [-3.56, 5.35, 16.9], [-1.78, 3.56, 17.4], [-1.78, 5.35, 18.44], [-3.55, 5.33, 19.49], [-1.82, 3.56, 20.08], [-3.56, 3.6, 21.08], [-3.84, 5.38, 22.11], [-2.0, 3.76, 22.9], [-2.2, 5.65, 23.82], [-4.07, 5.22, 24.78], [-1.81, 7.14, 7.1], [-1.8, 8.92, 8.04], [-3.59, 8.92, 8.97], [-1.8, 7.14, 9.71], [-3.59, 7.13, 10.68], [-3.57, 8.91, 11.68], [-1.78, 7.13, 12.28], [-1.78, 8.91, 13.29], [-3.56, 8.91, 14.33], [-1.78, 7.13, 14.83], [-3.56, 7.13, 15.87], [-3.56, 8.91, 16.9], [-1.78, 7.13, 17.4], [-1.78, 8.91, 18.44], [-3.55, 8.94, 19.46], [-1.77, 7.13, 20.0], [-3.54, 7.13, 21.02], [-4.11, 8.83, 21.89], [-2.04, 7.28, 22.68], [-1.81, 8.86, 24.28], [-4.07, 8.77, 24.59], [-5.37, 3.57, 7.1], [-5.37, 5.35, 8.04], [-0.02, 1.79, 8.97], [-5.37, 3.57, 9.71], [3.54, 7.13, 10.68], [-0.0, 1.78, 11.68], [-5.34, 3.56, 12.28], [-5.35, 5.35, 13.29], [0.0, 1.78, 14.33], [-5.35, 3.56, 14.83], [0.0, 0.0, 15.87], [0.0, 1.78, 16.9], [-5.35, 3.56, 17.4], [-5.35, 5.35, 18.44], [-0.01, 1.81, 19.43], [-5.37, 3.58, 20.13], [3.5, 7.02, 21.07], [-0.21, 1.75, 21.97], [-5.73, 3.33, 22.87], [-5.61, 5.23, 23.49], [-0.13, 1.85, 24.68], [1.76, 3.57, 7.1], [1.76, 5.35, 8.04], [-0.02, 5.36, 8.97], [1.76, 3.57, 9.71], [-0.02, 3.56, 10.68], [-0.0, 5.35, 11.68], [-5.34, 7.13, 12.28], [1.78, 5.35, 13.29], [0.0, 5.35, 14.33], [1.78, 3.56, 14.83], [0.0, 3.56, 15.87], [0.0, 5.35, 16.9], [1.78, 3.56, 17.4], [1.78, 5.35, 18.44], [-0.0, 5.25, 19.41], [-5.32, 7.1, 19.99], [0.03, 3.6, 20.97], [-0.13, 5.41, 21.91], [1.38, 3.49, 22.68], [1.45, 5.32, 23.46], [-0.26, 5.41, 24.58], [1.76, 7.14, 7.1], [-1.8, 1.79, 8.04], [-0.02, 8.92, 8.97], [1.76, 7.14, 9.71], [-0.02, 7.13, 10.68], [-0.0, 8.91, 11.68], [1.78, 7.13, 12.28], [-1.78, 1.78, 13.29], [-3.56, 1.78, 14.33], [1.78, 7.13, 14.83], [0.0, 7.13, 15.87], [-3.56, 1.78, 16.9], [1.78, 7.13, 17.4], [-1.78, 1.78, 18.44], [-3.58, 1.82, 19.49], [1.73, 7.14, 19.99], [-0.01, 7.24, 21.06], [-3.56, 1.86, 22.1], [1.6, 7.16, 22.67], [-1.83, 1.86, 23.5], [-3.28, 1.7, 24.87], [-0.41, 2.17, 35.96], [-1.27, 4.85, 35.99], [0.49, 3.94, 36.08], [2.29, 7.51, 36.07], [1.4, 5.72, 35.82], [-4.84, 6.61, 35.82], [-5.75, 4.83, 34.4], [-2.17, 3.07, 34.4], [2.55, 7.54, 34.12], [0.25, 3.86, 34.13], [1.23, 5.78, 32.46], [-4.76, 6.76, 32.5], [2.28, 7.48, 32.32], [0.51, 3.92, 32.32], [-0.26, 2.07, 32.06], [-1.33, 4.69, 32.04], [-2.17, 2.95, 30.59], [-5.68, 4.77, 30.6], [0.87, 3.91, 30.43], [-3.38, 5.65, 30.49], [-0.44, 2.13, 28.7], [-1.32, 4.9, 28.59], [0.55, 3.9, 28.61], [2.27, 7.43, 28.65], [1.46, 5.65, 28.55], [-4.7, 6.48, 28.25], [-5.89, 4.82, 26.9], [-2.0, 2.84, 26.9], [2.35, 7.43, 26.8], [0.37, 3.89, 26.78], [-2.19, 7.51, 35.96], [-3.05, 10.2, 35.99], [-1.29, 9.29, 36.08], [-3.06, 5.73, 36.07], [-3.95, 3.94, 35.82], [0.5, 8.4, 35.82], [-0.41, 6.62, 34.4], [-3.95, 8.41, 34.4], [-2.8, 5.75, 34.12], [-1.53, 9.21, 34.13], [-4.11, 4.0, 32.46], [0.58, 8.54, 32.5], [-3.07, 5.7, 32.32], [-1.27, 9.27, 32.32], [-2.05, 7.42, 32.06], [-3.12, 10.03, 32.04], [-3.93, 8.25, 30.57], [-0.38, 6.54, 30.55], [-0.93, 9.35, 30.47], [1.88, 7.51, 30.45], [-2.16, 7.46, 28.49], [-2.91, 10.17, 28.73], [-1.25, 9.3, 28.54], [-3.02, 5.68, 28.49], [-3.8, 3.92, 28.09], [0.38, 8.41, 28.27], [-0.21, 6.47, 26.82], [-3.89, 8.47, 26.91], [-2.08, 7.1, 25.35], [-2.03, 9.82, 25.97]], "largest_force_eV_per_A": 0.016}, "notes_on_the_results": {"known_limit": "The crystals have begun to react or mix, which the values include, where atoms have lost at least half of their shortest bonds to their own crystal and are bonded to the other: 2 O of LaCuO₃ (from Cu to Hf). Against measurements of liquid metals on crystals with a gap, this method's works of separation did worse than predicting no change. They are those of ideal, clean faces, and can be many times the measured ones, above all on diamond, SiC and nitrides. Where a line on other endings gives only their values, their warnings weren't printed. Such an ending may have a field, charge in its bands, next to no gap or rearranged atoms, as about half of those in a test of junctions did.", "warnings": ["The interface has rearranged, moving an atom of O in LaCuO₃ by 2.1 Å. The work includes that, and another search could end elsewhere."]}, "run_times": ["structure search with the learned potential PET-MAD and D3 (165 atoms): 502 s on 16 vCPUs (AMD EPYC).", "r²SCAN+rVV10 potentials and edges of a bulk crystal in our DFT code (6 atoms): 4 s on 16 vCPUs (AMD EPYC).", "HSE06 band edges of a bulk crystal in our DFT code (6 atoms): 7 s on 16 vCPUs (AMD EPYC).", "r²SCAN+rVV10 relaxation of a slab in our DFT code, 5 runs (60 to 165 atoms): 46 to 831 s each on 16 vCPUs (AMD EPYC, Intel Xeon).", "r²SCAN+rVV10 single point of a slab in our DFT code, 5 runs (60 to 165 atoms): 49 to 427 s each on 16 vCPUs (AMD EPYC, Intel Xeon)."]}